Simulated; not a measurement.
{"property": "binding of a point defect to a dislocation", "host": "Au", "host_structure": "fcc", "dislocation": "1/2⟨110⟩ 60° dislocation", "burgers_vector": "1/2⟨110⟩, 2.89 Å long", "line": "⟨110⟩", "glide_plane": "{111}", "defect": "Zn in place of Au", "series": ["Substitutes for Au, and its vacancy, at the 1/2⟨110⟩ 60° dislocation in Au, by defect", "Zn in place of Au at the dislocations of Au, by dislocation", "Substitutional Zn at the 1/2⟨110⟩ 60° dislocation in fcc elements, by host"], "definition": "The defect's energy in the perfect crystal less that at its best place found at the core, each over the same cell without it, so that a positive value means attraction. The defect is defined by the atoms added and removed, and may take any shape.", "cell": "A periodic cell of 630 atoms, 8.7 Å long along the line, has two straight dislocations of opposite sign. Each lies 22 Å from the nearest other, and the cell was strained to cancel its mean normal stresses across the line, which leaves shear stresses of up to 0.6 GPa. Like dislocations repeat every 44 Å on a glide plane, which makes a split or spread core narrower than a lone one. One dislocation takes the defect.", "method": "Plane-wave PAW DFT in our DFT code, at 0 K, with no vibrations or spin–orbit coupling. Every run has a cutoff of 330 eV (the middle of its fade, and below the program's default for many elements), with our DFT code's larger frozen core for Au, and Gaussian smearing of 0.25 eV. PBEsol relaxed the structures, at its own lattice. The values in r²SCAN and RPBE are single points on those, scaled to each one's own volume. Each supercell's energy follows our DFT code's search for lower electronic states, magnetic ones included. The reference is a perfect supercell of 243 atoms with the same length along the line. Forces are under 0.02 eV/Å, with the atoms over 12 Å across the line from the defect held, on a 1×1×2 k-mesh that is shifted by a quarter step. Half-shifted meshes of 2×2×7 and 3×3×7 in the two cells, run from the same moments with no new search, change PBEsol's binding by -0.03 eV, which is added to each method's value. They also decide between places within 0.08 eV.", "search": "At the core the learned potential PET-MAD made 41 relaxations, from unlike sites and from random leaps. DFT relaxed 4 structures: the lowest of those and some sites picked for their strain or bonding. The perfect crystal was searched likewise, with 1 in DFT.", "known_errors": "This kind of calculation narrowly missed its check against measurements. r²SCAN gave 9 of 13 bindings within a factor of 1.5 (median error 18%), while H in Al, N in Fe, O in Ta and Ag in Al were 36 to 70% too weak. Differences between like cases had 13 of 16 signs right, but a median error of 53%, where 50% was allowed. That covers only the hosts Al, Fe, Ni, Cu, Ag, Ta and W. In a test with embedded-atom potentials, this cell bound a vacancy 15% more strongly in Al and 26% more strongly in Cu than a cell over twice as wide. In 5 DFT repeats, a line at least half as long again changed the binding by 0.015 eV (3%) on average. In 11 random cases, a search twice as wide and from another seed changed none by over 0.03 eV (3%). On nine bindings in Al, Cu, Mo and W, eight of them in smaller cells, r²SCAN in VASP differed by 0.012 eV (2%) on average, and by at most 0.035 eV (9%). On 27 in Al, Nb and Ta it differed by 0.029 eV (4%) on average, and most for Fe, whose moments differed too: by 0.12 eV (14%) in Ta, and by 0.23 eV in Nb, where our DFT code found no binding. In 58 tests of r²SCAN, PBEsol and RPBE on small cells, these settings gave forces within 0.5% of those at 600 eV with the default cores.", "binding_energy_eV": {"PBEsol": 0.11, "r²SCAN": 0.09, "RPBE": 0.06}, "agreement": "All find attraction. They span 0.05 eV, or 58% of their mean size.", "by_place": {"about": "PBEsol's binding at each unlike place that it relaxed, on the relaxations' mesh, plus the finer meshes' change of the best place's binding. So the other rows can be 0.1 eV off.", "columns": ["x from the core's middle (Å)", "y", "the clean site's volume (% over the crystal's)", "nearest atoms", "binding (eV)"], "rows": [[-3.5, -0.3, -1.3, "11 Au at 2.68–2.93 Å", 0.11], [-5.8, -0.3, -1.2, "11 Au at 2.69–2.93 Å", 0.09], [-15.5, 0.1, -0.1, "12 Au at 2.78–2.92 Å", 0.01, "between the dislocations"], [-3.2, 2.2, 4.7, "12 Au at 2.73–3.22 Å", -0.03]]}, "structures_in_PBEsol": {"about": "Of the main states. Atoms are given in Å from the guest, with z along the line, and at the core y normal to {111}. The crystal's nearest neighbours are 2.89 Å apart. A Löwdin charge depends on its basis, and suits only a comparison of the two places.", "clean_core": {"atoms_unlike_the_crystal's_by_common_neighbour_analysis_in_2.89_ang_of_line": {"hcp": 7, "other": 5}}, "at_the_core": {"ang_from_the_core's_middle": 3.5, "side": "the extra half-plane's (compressed)", "clean_site's_Voronoi_volume_percent_over_the_crystal's": -1.3, "nearest_atoms": "11 Au at 2.68–2.93 Å", "ang_off_its_site": 0.03, "host_atoms_that_moved_over_0.3_bonds": 0, "Lowdin_charge_e": 0.85, "moment_added_to_the_cell_muB": 0.0, "atoms": ["Zn 0.00 0.00 0.00", "Au -2.30 0.08 -1.38", "Au 2.31 0.07 1.38", "Au 2.31 0.07 -1.44", "Au -2.31 0.07 1.44", "Au 0.21 2.37 -1.39", "Au 0.21 2.38 1.45", "Au 0.74 -2.36 1.34", "Au -1.67 -2.34 -0.05", "Au 0.00 0.00 -2.88", "Au 0.00 0.00 2.88", "Au 0.75 -2.38 -1.52", "Au -2.46 2.50 0.07", "Au 2.87 2.47 0.01", "Au 3.18 -2.36 -0.13", "Au -1.68 -2.39 2.84", "Au -1.68 -2.39 -2.94"]}, "in_the_perfect_crystal": {"nearest_atoms": "12 Au at 2.84–2.86 Å", "ang_off_its_site": 0.01, "host_atoms_that_moved_over_0.3_bonds": 0, "Lowdin_charge_e": 0.85, "moment_added_to_the_cell_muB": 0.0, "atoms": ["Zn 0.00 0.00 0.00", "Au -1.64 -2.32 0.00", "Au 1.64 2.32 0.00", "Au 0.82 -2.32 -1.42", "Au -0.82 2.32 1.42", "Au 2.47 0.00 -1.43", "Au -0.82 2.33 -1.43", "Au -2.47 0.00 -1.43", "Au 0.82 -2.33 1.43", "Au 2.47 0.00 1.43", "Au -2.47 0.00 1.43", "Au 0.00 0.00 2.85", "Au 0.00 0.00 -2.86", "Au -1.67 -2.36 -2.89", "Au 3.34 -2.36 0.00", "Au 1.67 2.36 2.89", "Au 1.67 2.36 -2.89", "Au -3.34 2.36 0.00", "Au -1.67 -2.36 2.89"]}}, "run_times": ["PBEsol relaxation of the host alone in the dipole's cell, with a search for lower electronic states, in our DFT code (630 atoms): 240 s on one H200.", "a search of a defect's sites and shapes, with the learned potential PET-MAD, 2 runs (243 to 630 atoms): 146 to 151 s each on 16 vCPUs (Intel Xeon).", "PBEsol relaxation of the defect in the dipole's cell, with a search for lower electronic states, in our DFT code, 4 runs (630 atoms): 160 to 176 s each on one H100.", "PBEsol single point of the host alone in the dipole's cell, on a finer mesh, in our DFT code (630 atoms): 78 s on one H200.", "PBEsol single point of the defect in the dipole's cell, on a finer mesh, in our DFT code, 2 runs (630 atoms): 158 to 166 s each on one H100.", "r²SCAN single point of the defect in the dipole's cell, with a search for lower electronic states, in our DFT code (630 atoms): 220 s on one H100.", "r²SCAN single point of the host alone in the dipole's cell, with a search for lower electronic states, in our DFT code (630 atoms): 214 s on one H100.", "RPBE single point of the defect in the dipole's cell, with a search for lower electronic states, in our DFT code (630 atoms): 145 s on one H100.", "RPBE single point of the host alone in the dipole's cell, with a search for lower electronic states, in our DFT code (630 atoms): 135 s on one H100.", "PBEsol relaxation of the host alone in the perfect supercell, with a search for lower electronic states, in our DFT code (243 atoms): 644 s on 16 vCPUs (AMD EPYC).", "PBEsol relaxation of the defect in the perfect supercell, with a search for lower electronic states, in our DFT code (243 atoms): 27 s on one H100.", "PBEsol single point of the host alone in the perfect supercell, on a finer mesh, in our DFT code (243 atoms): 26 s on one H100.", "PBEsol single point of the defect in the perfect supercell, on a finer mesh, in our DFT code (243 atoms): 26 s on one H100.", "r²SCAN single point of the defect in the perfect supercell, with a search for lower electronic states, in our DFT code (243 atoms): 32 s on one H100.", "r²SCAN single point of the host alone in the perfect supercell, with a search for lower electronic states, in our DFT code (243 atoms): 846 s on 16 vCPUs (AMD EPYC).", "RPBE single point of the defect in the perfect supercell, with a search for lower electronic states, in our DFT code (243 atoms): 23 s on one H100.", "RPBE single point of the host alone in the perfect supercell, with a search for lower electronic states, in our DFT code (243 atoms): 603 s on 16 vCPUs (AMD EPYC)."]}